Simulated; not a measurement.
{"formula": "CaBi4Si3O13", "space_group": "P6_3", "property": "surface energy and band edges", "of": {"face": "(1 0 -1 0)", "terminations": ["Bi, with O at 0.50 Å beneath it as cut", "Bi, with 2 O at 0.12 Å beneath it as cut"]}, "method": {"name": "r²SCAN on a slab", "program": "dft"}, "notes": ["The cut parts a slightly buckled plane of atoms, and a face that ends in the whole plane can have very different values.", "The slab's two sides differ, so its energy and stress are their means, and any pair of numbers is in the order of the terminations.", "The slab is bare and stoichiometric. A learned potential (PET-OMat) chose its cut and starting positions, from which r²SCAN relaxed it, with its middle held.", "The values leave out spin–orbit coupling.", "The remaining notes are on the crystal's structure and ground state.", "With spin–orbit coupling a gap in r²SCAN is usually too narrow, so it needn't be nearer the real one than the gap without."], "caution": "Some of these results are doubtful; see the notes after them.", "structure": {"cell": {"a": 9.638, "c": 7.073}, "sites": [["Ca", "2b", "1/3", "2/3", -0.0031], ["Bi", "2b", "1/3", "2/3", 0.4762], ["Bi", "6c", 0.0167, 0.2409, 0.7284], ["Si", "6c", 0.0259, 0.6194, 0.7608], ["O", "2a", 0, 0, 0.1712], ["O", "6c", 0.0759, 0.7428, 0.9411], ["O", "6c", 0.0928, 0.7469, 0.5828], ["O", "6c", 0.1272, 0.5265, 0.7651], ["O", "6c", 0.1649, 0.5032, 0.2512]], "relaxed_in": "r²SCAN", "starting_structure": "a guess, made by putting other elements into another crystal's structure, and relaxing or resizing it with learned potentials", "slab": {"atoms": 126, "thickness_A": 25.0, "surface_cell": {"a": 7.07, "b": 9.64, "gamma": 90.0}}}, "values": {"mean_surface_energy_J_per_m2": null, "ionisation_energy_eV": null, "electron_affinity_eV": null}, "ground_state": {"method": "r²SCAN", "program": "dft", "energy_above_hull_meV_per_atom": 9, "magnetic_order": "none"}, "notes_on_the_results": {"notes": ["More than 3.5 Å below the face, neighbouring atoms move 0.5 Å against each other as the slab relaxes, so it may no longer be a piece of this crystal. So its figures are unreliable, and none is given as a value.", "The cut breaks 8.8 Bi–O (2.23 to 2.52 Å) and 4.4 Ca–O (2.40 to 2.94 Å) bonds per nm², besides 4.4 Bi–O (2.70 to 2.89 Å) contacts, for the two new faces together.", "The remaining notes are on the crystal's structure and ground state.", "The ground state's band edges weren't searched for again with spin–orbit coupling, so its gap with that may be too wide.", "Without spin–orbit coupling, a wide gap in r²SCAN of an oxide of Bi is typically within about 10% of the measured edge of absorption."], "on_the_method": {"known_error": "None applies, since it gives no value."}}, "run_times": {"this_property": ["The learned potential PET-OMat, first guess at the structure, which DFT may not use (42 atoms): 17 s on 4 vCPUs (AMD EPYC).", "The learned potential PET-OMat, screening and relaxations of candidate slabs, 6 runs: from 2.1 min (at most 128 atoms, 1 face) to 14 min (at most 200 atoms, 6 faces) on 16 vCPUs, summing to 33 min.", "r²SCAN single point, 19 runs: from 28 s (42 atoms, 48 k-points) to 27 min (210 atoms, 25 k-points, cell with vacuum) on 16 vCPUs, summing to 98 min.", "r²SCAN single point, 4 runs (42 atoms): from 50 s (3×3×3 k-mesh) to 2.1 min (30 k-points) on 4 vCPUs (Intel Xeon), summing to 5.9 min.", "r²SCAN single point (252 atoms, 18 k-points, cell with vacuum): 15 min on 32 vCPUs (Intel Xeon).", "r²SCAN relaxation in a fixed cell, 2 runs (6 k-points, cell with vacuum): 48 s (84 atoms, 9 steps) and 4.2 min (126 atoms, 10 steps) on 16 vCPUs.", "r²SCAN single point with band energies (126 atoms, 9 k-points, bands at 17 k-points, cell with vacuum): 2.8 min on 16 vCPUs (AMD EPYC).", "r²SCAN single point with band energies, 2 runs (42 atoms, bands at 1 k-point): 29 s (12 k-points) and 49 s (3×3×3 k-mesh) on 4 vCPUs (Intel Xeon).", "HSE06 single point with band energies (42 atoms, 12 k-points, bands at 1 k-point): 43 s on 16 vCPUs (AMD EPYC).", "Together these used 46 vCPU-hours.", "These runs were for 6 cuts of its faces together."]}}